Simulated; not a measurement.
{"subject": "Diffusion of Cu in place of Ti, with one Ti vacancy, along the Σ5 (210)[001] symmetric tilt boundary of TiN (rock salt)", "series": ["Vacancies, alone or with a guest, diffusing along the Σ5 (210)[001] symmetric tilt boundary of TiN (rock salt), in which the moving element changes", "Diffusion of Cu in place of Ti, with one Ti vacancy, along grain boundaries of TiN (rock salt), in which the boundary changes"], "method": "Plane-wave PAW r²SCAN, at a cutoff of 510 eV, with no spin–orbit coupling, zero-point energy, tunnelling or entropy. The periodic cell has 208 sites and one defect, 8.5 Å from its images. Its size is fixed, as are the atoms at its second boundary, 13.3 Å away. The perfect crystal's cell has 128 sites, and meshes that are about as dense. The perfect crystal's lowest form was also relaxed in r²SCAN in a cell of 432 sites. That changes its lowest energy by -0.10 eV in r²SCAN, and the segregation energies count from there. PBEsol and RPBE take r²SCAN's change. The perfect crystal's barriers are still the smaller cell's. A learned potential proposed the defect's forms and the hops between them, some of several atoms at once, within about 4.5 Å of the boundary. An optimiser of ours then relaxed on r²SCAN's forces the forms that might be lowest, and the forms and saddles of the lowest routes, aiming at 0.03 eV/Å, on 5 k-points and with a Gaussian smearing of 0.25 eV. Those runs had no spin. It passed by those of the host's hops that the potential, corrected by the case's DFT results, put about 0.3 eV or more under their route's top. Hops in which atoms pass from site to site in a ring round the cell were left out. Each relaxed hop was traced from end to end, in steps that move no atom by more than about 1 Å, so a short one may have no points but its ends and its top. No frequencies were calculated. Each energy is a single point on 28 k-points, with a search for lower electronic states, extrapolated from a smearing of 0.15 eV. There the program solves a few k-points and interpolates to the rest, and the search's trials take a coarser mesh. The other methods are such single points on r²SCAN's deciding structures, on 28 k-points, scaled to their own volume of TiN: PBEsol (480 eV, lengths × 0.9931) and RPBE (480 eV, lengths × 1.01). Lengths, charges and moments are r²SCAN's. A route is a chain of hops that carries Cu on without end, at least partly along the named direction, and its migration barrier is its highest point over that defect's lowest form. A guest and its vacancy or extra atom travel together, within about half the cell's width, so routes on which they part are left out. Of the host's atoms only Ti was sent from site to site, so forms and routes with antisites weren't sought, though any that turned up count. They could raise or lower the barrier. Each migration barrier counts from the lowest state in its own cell, so where the boundary binds the mover it can have a higher one than the crystal and still carry more.", "known_errors": "In random cases without a gap, a second search, twice as hard and on another potential, changed the easiest direction's value by 0.03 eV on average (2% of the mean value), and by over 0.1 eV in 4 of 32, and the other direction's by 0.02 eV on average (1% of the mean value), and by over 0.1 eV in 3 of 32. In tests, mostly of metals' grain boundaries, a new search in a cell of about twice the area changed the easiest direction's value by 0.15 eV on average (8% of the mean value), and by over 0.1 eV in 7 of 12, and the other direction's by 0.13 eV on average (6% of the mean value), and by over 0.1 eV in 3 of 11. One ordered boundary or interface at 0 K isn't a real one, which is more disordered and has many routes. ", "lab_check": "Too few measurements could be compared to pass or fail our migration barriers in conducting compounds. The mean error of r²SCAN was 1.56 eV for 3 loosely measured activation energies of guests in films of TiN (205% of their size, with all of ours too high). Such measurements disagree widely, and a film may have open gaps between its grains.", "clean_boundary": {"method": "r²SCAN", "crystal": "rock salt", "sigma": 5, "disorientation_deg": 36.87, "energy_J_m2": 1.81, "excess_volume_A": 0.96, "work_of_separation_J_m2": 2.73, "roomiest_hole_radius_A": 2.38, "roomiest_hole_radius_in_the_bulk_A": 1.83, "repeat_in_coincidence_cells": 1, "found_by": "A search of 659 trials on interatomic potentials, ranked by the learned PET-MAD, varied the grains' slide, the boundary's number of atoms and its repeat, at the crystal's composition. r²SCAN relaxed the lowest candidates, and this is the lowest of those that ended soundly, or the simplest that ties with it."}, "doubts": ["Some of these results are doubtful; see the notes after them."], "in_the_perfect_crystal": [{"defect": "Cu in place of Ti, with one Ti vacancy", "searched": {"PET-MAD": {"starts": 20, "forms": 4, "paths": 11}, "r²SCAN": {"forms": 4, "paths": 2}}, "forms": [{"form": "A", "Cu": {"neighbours_A": {"N": [2.11, 2.13, 2.17, 2.18, 2.25, 2.27]}, "next_atom_beyond_those_A": 2.9, "Voronoi_volume_A3": 10.3, "from_the_nearest_Ti_site_A": 0.1, "Bader_charge_e": 0.77}, "emptiest_Ti_site_before_it_was_emptied": {"neighbours_A": {"N": [2.12, 2.12, 2.12, 2.12, 2.12, 2.12]}, "next_atom_beyond_those_A": 2.99, "Voronoi_volume_A3": 9.5}, "nearest_atom_to_that_site_now_A": 2.18, "Cu_to_that_A": 5.88, "over_the_lowest_form_eV": {"r²SCAN": 0.0}}, {"form": "B", "Cu": {"neighbours_A": {"N": [2.11, 2.14, 2.18, 2.19, 2.23, 2.26]}, "next_atom_beyond_those_A": 2.91, "Voronoi_volume_A3": 10.3, "from_the_nearest_Ti_site_A": 0.09, "Bader_charge_e": 0.77}, "emptiest_Ti_site_before_it_was_emptied": {"neighbours_A": {"N": [2.12, 2.12, 2.12, 2.12, 2.12, 2.12]}, "next_atom_beyond_those_A": 2.99, "Voronoi_volume_A3": 9.5}, "nearest_atom_to_that_site_now_A": 2.18, "Cu_to_that_A": 5.11, "over_the_lowest_form_eV": {"r²SCAN": 0.0}}, {"form": "C", "Cu": {"neighbours_A": {"N": [1.91, 1.91, 2.23, 2.23]}, "next_atom_beyond_those_A": 2.64, "Voronoi_volume_A3": 10.6, "from_the_nearest_Ti_site_A": 0.59, "Bader_charge_e": 0.75}, "emptiest_Ti_site_before_it_was_emptied": {"neighbours_A": {"N": [2.12, 2.12, 2.12, 2.12, 2.12, 2.12]}, "next_atom_beyond_those_A": 2.99, "Voronoi_volume_A3": 9.5}, "nearest_atom_to_that_site_now_A": 2.17, "Cu_to_that_A": 2.4, "over_the_lowest_form_eV": {"r²SCAN": 0.03}}], "main_hops": [{"hop": 1, "between_forms": ["C", "C"], "atoms_that_move_A": [["Cu", 1.81]], "Cu_at_the_top": {"neighbours_A": {"N": [1.77, 1.77]}, "next_atom_beyond_those_A": 2.58, "Voronoi_volume_A3": 11.4, "Bader_charge_e": 0.62}, "top_over_its_two_ends_eV": {"r²SCAN": [0.23, 0.23]}, "top_over_the_lowest_form_eV": {"r²SCAN": 0.25}}, {"hop": 2, "between_forms": ["C", "C"], "atoms_that_move_A": [["Ti", 2.86]], "Ti_at_the_top": {"neighbours_A": {"N": [1.84, 1.9, 1.97, 2.19]}, "next_atom_beyond_those_A": 2.47, "Voronoi_volume_A3": 10.7, "Bader_charge_e": 1.91}, "top_over_its_two_ends_eV": {"r²SCAN": [2.88, 2.88]}, "top_over_the_lowest_form_eV": {"r²SCAN": 2.91}}], "lowest_route_in_any_direction": {"hops_in_a_repeat": 4, "repeat_A": 3.0, "highest_hop": 2, "migration_barrier_eV": {"r²SCAN": 2.91, "PBEsol": 3.0, "RPBE": 2.62}}}], "at_the_boundary": [{"defect": "Cu in place of Ti, with one Ti vacancy", "searched": {"PET-MAD": {"starts": 96, "forms": 119, "paths": 885}, "r²SCAN": {"forms": 30, "paths": 18, "further_tops_looked_at": 38}}, "forms": [{"form": "A", "Cu": {"height_A": 1.68, "neighbours_A": {"N": [2.06, 2.06, 2.07, 2.33, 2.38]}, "next_atom_beyond_those_A": 2.78, "Voronoi_volume_A3": 13.4, "from_the_nearest_Ti_site_A": 0.37, "Bader_charge_e": 0.68}, "emptiest_Ti_site_before_it_was_emptied": {"height_A": 2.05, "neighbours_A": {"N": [1.96, 2.07, 2.09, 2.12, 2.12]}, "next_atom_beyond_those_A": 2.89, "Voronoi_volume_A3": 11.9}, "nearest_atom_to_that_site_now_A": 2.05, "Cu_to_that_A": 4.25, "over_the_lowest_form_eV": {"r²SCAN": 0.0}}, {"form": "B", "Cu": {"height_A": 0.44, "neighbours_A": {"N": [1.87, 2.01]}, "next_atom_beyond_those_A": 2.51, "Voronoi_volume_A3": 15.3, "from_the_nearest_Ti_site_A": 2.48, "Bader_charge_e": -0.14}, "emptiest_Ti_site_before_it_was_emptied": {"height_A": 2.05, "neighbours_A": {"N": [1.96, 2.07, 2.09, 2.12, 2.12]}, "next_atom_beyond_those_A": 2.89, "Voronoi_volume_A3": 11.9}, "nearest_atom_to_that_site_now_A": 2.05, "Cu_to_that_A": 2.83, "over_the_lowest_form_eV": {"r²SCAN": 0.08}}, {"form": "C", "Cu": {"height_A": 1.71, "neighbours_A": {"N": [2.04, 2.15, 2.16, 2.22, 2.36]}, "next_atom_beyond_those_A": 2.79, "Voronoi_volume_A3": 13.6, "from_the_nearest_Ti_site_A": 0.35, "Bader_charge_e": 0.7}, "emptiest_Ti_site_before_it_was_emptied": {"height_A": 2.05, "neighbours_A": {"N": [1.96, 2.07, 2.09, 2.12, 2.12]}, "next_atom_beyond_those_A": 2.89, "Voronoi_volume_A3": 11.9}, "nearest_atom_to_that_site_now_A": 2.03, "Cu_to_that_A": 4.3, "over_the_lowest_form_eV": {"r²SCAN": 0.15}}, {"form": "D", "Cu": {"height_A": 1.52, "neighbours_A": {"N": [1.78, 1.83]}, "next_atom_beyond_those_A": 2.38, "Voronoi_volume_A3": 15.1, "from_the_nearest_Ti_site_A": 1.32, "Bader_charge_e": 0.55}, "emptiest_Ti_site_before_it_was_emptied": {"height_A": 2.05, "neighbours_A": {"N": [1.96, 2.07, 2.09, 2.12, 2.12]}, "next_atom_beyond_those_A": 2.89, "Voronoi_volume_A3": 11.9}, "nearest_atom_to_that_site_now_A": 2.03, "Cu_to_that_A": 2.48, "over_the_lowest_form_eV": {"r²SCAN": 0.5}}, {"form": "E", "Cu": {"height_A": 0.39, "neighbours_A": {"N": [1.86, 2.0]}, "next_atom_beyond_those_A": 2.48, "Voronoi_volume_A3": 15.0, "from_the_nearest_Ti_site_A": 2.48, "Bader_charge_e": -0.13}, "emptiest_Ti_site_before_it_was_emptied": {"height_A": 3.82, "neighbours_A": {"N": [2.11, 2.12, 2.12, 2.12, 2.12, 2.17]}, "next_atom_beyond_those_A": 2.91, "Voronoi_volume_A3": 9.6}, "nearest_atom_to_that_site_now_A": 2.07, "Cu_to_that_A": 3.93, "over_the_lowest_form_eV": {"r²SCAN": 0.82}}, {"form": "F", "Cu": {"height_A": 1.13, "neighbours_A": {"N": [1.91, 1.93]}, "next_atom_beyond_those_A": 2.77, "Voronoi_volume_A3": 15.4, "from_the_nearest_Ti_site_A": 1.53, "Bader_charge_e": 0.32}, "emptiest_Ti_site_before_it_was_emptied": {"height_A": 2.05, "neighbours_A": {"N": [1.96, 2.07, 2.09, 2.12, 2.12]}, "next_atom_beyond_those_A": 2.89, "Voronoi_volume_A3": 11.9}, "nearest_atom_to_that_site_now_A": 1.68, "Cu_to_that_A": 1.68, "host_atoms_well_off_their_sites": 1, "over_the_lowest_form_eV": {"r²SCAN": 1.57}}, {"form": "G", "Cu": {"height_A": 0.51, "neighbours_A": {"N": [1.8, 1.9]}, "next_atom_beyond_those_A": 2.47, "Voronoi_volume_A3": 15.1, "from_the_nearest_Ti_site_A": 2.36, "Bader_charge_e": 0.06}, "emptiest_Ti_site_before_it_was_emptied": {"height_A": 2.77, "neighbours_A": {"N": [2.01, 2.1, 2.12, 2.12, 2.14, 2.22]}, "next_atom_beyond_those_A": 2.9, "Voronoi_volume_A3": 9.5}, "nearest_atom_to_that_site_now_A": 1.74, "Cu_to_that_A": 2.36, "host_atoms_well_off_their_sites": 1, "over_the_lowest_form_eV": {"r²SCAN": 2.43}}], "main_hops": [{"hop": 1, "between_forms": ["G", "D"], "atoms_that_move_A": [["Ti", 1.64], ["Cu", 1.09]], "Cu_at_the_top": {"height_A": 0.74, "neighbours_A": {"N": [1.76, 1.83]}, "next_atom_beyond_those_A": 2.55, "Voronoi_volume_A3": 15.1, "Bader_charge_e": 0.23}, "top_over_its_two_ends_eV": {"r²SCAN": [0.34, 2.27]}, "top_over_the_lowest_form_eV": {"r²SCAN": 2.77}}, {"hop": 2, "between_forms": ["one that isn't listed", "one that isn't listed"], "atoms_that_move_A": [["Ti", 1.51]], "Ti_at_the_top": {"height_A": 4.03, "neighbours_A": {"N": [1.83, 1.95, 1.96]}, "next_atom_beyond_those_A": 2.29, "Voronoi_volume_A3": 10.9, "Bader_charge_e": 1.93}, "top_over_the_lowest_form_eV": {"r²SCAN": 2.79}}, {"hop": 3, "between_forms": ["one that isn't listed", "one that isn't listed"], "atoms_that_move_A": [["Ti", 1.62]], "Ti_at_the_top": {"height_A": 3.42, "neighbours_A": {"N": [1.83, 1.88, 1.93]}, "next_atom_beyond_those_A": 2.38, "Voronoi_volume_A3": 11.3, "Bader_charge_e": 1.93}, "top_over_the_lowest_form_eV": {"r²SCAN": 2.8}}, {"hop": 4, "between_forms": ["G", "E"], "atoms_that_move_A": [["Ti", 1.64]], "Ti_at_the_top": {"height_A": 3.04, "neighbours_A": {"N": [1.84, 1.92, 1.93]}, "next_atom_beyond_those_A": 2.4, "Voronoi_volume_A3": 11.2, "Bader_charge_e": 1.91}, "top_over_its_two_ends_eV": {"r²SCAN": [0.4, 2.01]}, "top_over_the_lowest_form_eV": {"r²SCAN": 2.83}}, {"hop": 5, "between_forms": ["one that isn't listed", "B"], "atoms_that_move_A": [["Ti", 3.17]], "Ti_at_the_top": {"height_A": 1.3, "neighbours_A": {"N": [1.97, 2.0]}, "next_atom_beyond_those_A": 2.28, "Voronoi_volume_A3": 13.6, "Bader_charge_e": 1.78, "moment_muB": 0.28}, "top_over_the_lowest_form_eV": {"r²SCAN": 3.16}}, {"hop": 6, "between_forms": ["one that isn't listed", "one that isn't listed"], "atoms_that_move_A": [["Ti", 3.46]], "Ti_at_the_top": {"height_A": 0.15, "neighbours_A": {"N": [1.89, 2.03]}, "next_atom_beyond_those_A": 2.39, "Voronoi_volume_A3": 15.0, "Bader_charge_e": 1.59, "moment_muB": 0.67}, "top_over_the_lowest_form_eV": {"r²SCAN": 3.23}}, {"hop": 7, "between_forms": ["C", "F"], "atoms_that_move_A": [["Ti", 3.08], ["N", 1.8], ["Cu", 1.51]], "Cu_at_the_top": {"height_A": 1.89, "neighbours_A": {"N": [2.02, 2.09, 2.14, 2.19, 2.24]}, "next_atom_beyond_those_A": 2.68, "Voronoi_volume_A3": 12.0, "Bader_charge_e": 0.65, "moment_muB": 0.0}, "top_over_its_two_ends_eV": {"r²SCAN": [3.11, 1.69]}, "top_over_the_lowest_form_eV": {"r²SCAN": 3.26}}], "lowest_route_along_[001]": {"hops_in_a_repeat": 18, "repeat_A": {"[001]": 4.23, "[1-20]": 0.0}, "highest_hop": 4, "migration_barrier_eV": {"r²SCAN": 2.83, "PBEsol": 3.1, "RPBE": 2.56}}, "lowest_route_along_[1-20]": {"hops_in_a_repeat": 11, "repeat_A": {"[001]": 2.12, "[1-20]": 4.73}, "highest_hop": 7, "migration_barrier_eV": {"r²SCAN": 3.26, "PBEsol": 3.26, "RPBE": 3.11}}}], "result": {"in the perfect crystal": {"migration_barrier_eV": {"r²SCAN": 2.91, "PBEsol": 3.0, "RPBE": 2.62}}, "along [001]": {"migration_barrier_eV": {"r²SCAN": 2.83, "PBEsol": 3.1, "RPBE": 2.56}}, "along [1-20]": {"migration_barrier_eV": {"r²SCAN": 3.26, "PBEsol": 3.26, "RPBE": 3.11}}, "segregation_energy_eV_negative_if_bound": {"r²SCAN": -1.19, "PBEsol": -1.22, "RPBE": -1.17}, "easiest_top_over_the_lowest_state_in_the_perfect_crystal_eV": {"r²SCAN": 1.64, "PBEsol": 1.88, "RPBE": 1.38}, "easiest_direction_less_the_perfect_crystal_eV": {"r²SCAN": -0.08, "PBEsol": 0.11, "RPBE": -0.06}, "agreement": "The methods disagree on the sign. In r²SCAN and RPBE the migration barrier is lower along the boundary. In PBEsol the migration barrier is higher along the boundary. They span 0.19 eV, or 173% of the largest.", "with_the_segregation_energy_counted": {"about": "That difference plus the segregation energy is the change in the activation energy of the flux that this defect carries, while it's dilute and in equilibrium with the perfect crystal. A strongly bound one soon fills its sites, and then gains less. Another defect may carry more.", "easiest_direction_less_the_perfect_crystal_eV": {"r²SCAN": -1.27, "PBEsol": -1.12, "RPBE": -1.23}, "agreement": "The methods agree on the sign. In r²SCAN, PBEsol and RPBE that flux has a lower activation energy along the boundary. They span 0.15 eV, or 12% of the largest."}, "log10_rates": {"about": "The common logarithm of (kT/h) exp(−E/kT), per second, with that migration barrier as E. The prefactor is assumed, and entropies and correlation are left out, so it may be off by a few powers of ten. It's for a defect that is already there.", "at_100_C": {"easiest direction": {"r²SCAN": -25.3, "PBEsol": -29.0, "RPBE": -21.7, "spread": 7.3}, "perfect crystal": {"r²SCAN": -26.4, "PBEsol": -27.6, "RPBE": -22.5, "spread": 5.1}}, "at_400_C": {"easiest direction": {"r²SCAN": -8.0, "PBEsol": -10.1, "RPBE": -6.0, "spread": 4.1}, "perfect crystal": {"r²SCAN": -8.6, "PBEsol": -9.3, "RPBE": -6.5, "spread": 2.8}}}}, "structures": {"of": "Cu in place of Ti, with one Ti vacancy, at the boundary, relaxed in r²SCAN", "cell_A": [[8.4644, 0.0, 0.0], [0.0, 9.4634, 0.0], [0.0, 0.0, 26.5286]], "boundary_at_z_A": 13.26, "symbols": "N N N N N N N N N N N N N N N N Ti Ti Ti Ti Ti Ti Ti Ti N N N N N N N N N N N N N N N N N N N N N N N N N N N N N N N N N N N N N N N N N N N N N N N N N N N N N N N N N N N N N N N N N N N N N N N N N N N N N N N N N N N N N N N N Ti Ti Ti Ti Ti Ti Ti Ti Ti Ti Ti Ti Ti Ti Ti Ti Ti Ti Ti Ti Ti Ti Ti Ti Ti Ti Ti Ti Ti Ti Ti Ti Ti Ti Ti Ti Ti Ti Ti Ti Ti Ti Ti Ti Ti Ti Ti Ti Ti Ti Ti Ti Ti Ti Ti Ti Ti Ti Ti Ti Ti Ti Ti Ti Ti Ti Ti Ti Ti Ti Ti Ti Ti Ti Ti Ti Ti Ti Ti Ti Ti Ti Ti Ti Ti Ti Ti Ti Ti Ti Ti Ti Ti Ti Cu", "lowest_form_A": [[0.0, 4.19, 0.98], [2.12, 2.37, 1.88], [0.0, 2.37, 24.65], [2.12, 4.19, 25.55], [4.23, 4.19, 0.98], [6.35, 2.37, 1.88], [4.23, 2.37, 24.65], [6.35, 4.19, 25.55], [2.12, 8.93, 0.98], [4.23, 7.1, 1.88], [2.12, 7.1, 24.65], [4.23, 8.93, 25.55], [6.35, 8.93, 0.98], [8.46, 7.1, 1.88], [6.35, 7.1, 24.65], [8.46, 8.93, 25.55], [2.12, 4.11, 1.01], [0.0, 4.11, 25.52], [6.35, 4.11, 1.01], [4.23, 4.11, 25.52], [4.23, 8.84, 1.01], [2.12, 8.84, 25.52], [8.46, 8.84, 1.01], [6.35, 8.84, 25.52], [-0.0, 0.47, 2.81], [-0.0, 3.32, 3.8], [2.12, 1.42, 4.74], [2.12, 4.25, 5.74], [-0.0, 2.35, 6.65], [2.11, 0.47, 7.56], [2.12, 3.3, 8.58], [-0.0, 1.35, 9.4], [-0.0, 4.32, 10.43], [2.05, 2.32, 11.37], [-0.0, 0.37, 12.34], [2.12, 0.59, 14.26], [-0.0, 2.38, 15.15], [2.11, 4.28, 16.06], [2.12, 1.42, 17.05], [-0.0, 3.32, 17.99], [-0.0, 0.48, 18.98], [2.12, 2.38, 19.89], [0.0, 4.27, 20.8], [-0.0, 1.43, 21.8], [2.12, 3.33, 22.74], [2.12, 0.48, 23.72], [4.23, 0.47, 2.81], [4.23, 3.32, 3.8], [6.35, 1.42, 4.74], [6.35, 4.25, 5.74], [4.23, 2.35, 6.65], [6.35, 0.47, 7.55], [6.35, 3.3, 8.58], [4.23, 1.35, 9.4], [4.23, 4.3, 10.45], [6.41, 2.32, 11.37], [4.23, 0.39, 12.34], [6.34, 0.59, 14.26], [4.23, 2.38, 15.14], [6.35, 4.28, 16.06], [6.35, 1.42, 17.05], [4.23, 3.32, 17.99], [4.23, 0.48, 18.98], [6.35, 2.38, 19.89], [4.23, 4.27, 20.8], [4.23, 1.43, 21.8], [6.35, 3.33, 22.74], [6.35, 0.48, 23.72], [2.12, 5.19, 2.81], [2.12, 8.04, 3.78], [4.23, 6.14, 4.72], [4.23, 8.98, 5.7], [2.12, 7.08, 6.63], [4.23, 5.17, 7.57], [4.23, 8.05, 8.52], [2.12, 6.15, 9.47], [2.12, 9.0, 10.47], [4.23, 7.07, 11.35], [2.12, 5.28, 12.26], [4.23, 5.29, 14.22], [2.12, 7.1, 15.12], [4.23, 9.0, 16.06], [4.23, 6.15, 17.04], [2.12, 8.05, 17.98], [2.12, 5.22, 18.98], [4.23, 7.11, 19.89], [2.12, 9.0, 20.8], [2.12, 6.16, 21.79], [4.23, 8.06, 22.74], [4.23, 5.21, 23.72], [6.35, 5.19, 2.81], [6.35, 8.04, 3.78], [8.46, 6.14, 4.72], [8.46, 8.98, 5.7], [6.34, 7.08, 6.63], [8.46, 5.18, 7.57], [8.46, 8.05, 8.52], [6.34, 6.15, 9.47], [6.34, 9.0, 10.47], [8.46, 7.08, 11.35], [6.34, 5.28, 12.26], [8.46, 5.28, 14.22], [6.35, 7.1, 15.12], [8.46, 9.01, 16.06], [8.46, 6.16, 17.04], [6.35, 8.05, 17.98], [6.35, 5.22, 18.98], [8.46, 7.11, 19.89], [6.35, 9.0, 20.8], [6.35, 6.16, 21.79], [8.46, 8.06, 22.74], [8.46, 5.21, 23.72], [0.0, 2.42, 2.05], [2.12, 0.56, 2.75], [2.12, 3.33, 3.83], [-0.0, 1.38, 4.74], [-0.0, 4.24, 5.7], [2.12, 2.36, 6.67], [-0.0, 0.44, 7.56], [-0.0, 3.3, 8.61], [2.14, 1.4, 9.49], [2.14, 4.04, 10.57], [2.14, 0.65, 12.24], [-0.0, 0.63, 14.27], [2.12, 2.33, 15.31], [-0.0, 4.18, 16.02], [-0.0, 1.4, 17.08], [2.12, 3.36, 18.0], [2.12, 0.5, 18.92], [-0.0, 2.38, 19.89], [2.12, 4.25, 20.86], [2.12, 1.4, 21.78], [0.0, 3.35, 22.7], [-0.0, 0.57, 23.76], [2.12, 2.42, 24.48], [4.23, 2.42, 2.05], [6.35, 0.56, 2.75], [6.35, 3.33, 3.83], [4.23, 1.38, 4.74], [4.23, 4.24, 5.7], [6.34, 2.36, 6.67], [4.23, 0.44, 7.55], [4.23, 3.29, 8.64], [6.32, 1.4, 9.49], [6.33, 4.04, 10.57], [6.32, 0.65, 12.24], [4.23, 0.64, 14.26], [6.34, 2.33, 15.31], [4.23, 4.18, 16.02], [4.23, 1.4, 17.08], [6.35, 3.36, 18.0], [6.35, 0.5, 18.92], [4.23, 2.38, 19.89], [6.35, 4.25, 20.86], [6.35, 1.4, 21.78], [4.23, 3.35, 22.7], [4.23, 0.57, 23.76], [6.35, 2.42, 24.48], [2.12, 7.14, 2.04], [4.23, 5.29, 2.78], [4.23, 8.08, 3.83], [2.12, 6.1, 4.74], [2.11, 8.98, 5.65], [4.23, 7.08, 6.62], [2.12, 5.21, 7.63], [2.12, 8.09, 8.52], [4.23, 6.17, 9.4], [4.23, 9.03, 10.54], [2.11, 7.04, 11.2], [4.23, 5.33, 12.19], [2.12, 5.36, 14.27], [4.23, 7.05, 15.29], [2.12, 8.91, 16.02], [2.11, 6.13, 17.07], [4.23, 8.09, 18.0], [4.23, 5.23, 18.92], [2.12, 7.11, 19.89], [4.23, 8.98, 20.86], [4.23, 6.13, 21.78], [2.12, 8.08, 22.71], [2.12, 5.3, 23.75], [4.23, 7.16, 24.48], [6.35, 7.14, 2.04], [8.46, 5.3, 2.77], [8.46, 8.08, 3.83], [6.35, 6.1, 4.74], [6.35, 8.98, 5.66], [8.46, 7.08, 6.63], [6.34, 5.21, 7.63], [6.34, 8.09, 8.52], [8.46, 6.17, 9.4], [8.46, 8.98, 10.51], [6.35, 7.04, 11.2], [8.46, 5.34, 12.19], [6.34, 5.36, 14.27], [8.46, 7.05, 15.29], [6.35, 8.91, 16.02], [6.35, 6.13, 17.07], [8.46, 8.09, 18.0], [8.46, 5.23, 18.92], [6.35, 7.11, 19.89], [8.46, 8.98, 20.86], [8.46, 6.13, 21.78], [6.35, 8.08, 22.71], [6.35, 5.3, 23.75], [8.46, 7.16, 24.48], [-0.0, 2.3, 11.58]], "top_of_the_easiest_route_A": [[0.0, 4.19, 0.98], [2.12, 2.37, 1.88], [0.0, 2.37, 24.65], [2.12, 4.19, 25.55], [4.23, 4.19, 0.98], [6.35, 2.37, 1.88], [4.23, 2.37, 24.65], [6.35, 4.19, 25.55], [2.12, 8.93, 0.98], [4.23, 7.1, 1.88], [2.12, 7.1, 24.65], [4.23, 8.93, 25.55], [6.35, 8.93, 0.98], [8.46, 7.1, 1.88], [6.35, 7.1, 24.65], [8.46, 8.93, 25.55], [2.12, 4.11, 1.01], [0.0, 4.11, 25.52], [6.35, 4.11, 1.01], [4.23, 4.11, 25.52], [4.23, 8.84, 1.01], [2.12, 8.84, 25.52], [8.46, 8.84, 1.01], [6.35, 8.84, 25.52], [-0.0, 0.47, 2.81], [-0.01, 3.32, 3.78], [2.11, 1.41, 4.71], [2.1, 4.25, 5.7], [-0.02, 2.34, 6.58], [2.13, 0.45, 7.51], [2.08, 3.34, 8.4], [0.03, 1.48, 9.42], [-0.06, 4.27, 10.39], [2.27, 2.1, 11.52], [0.03, 0.32, 12.36], [2.15, 0.51, 14.31], [0.01, 2.38, 15.17], [2.13, 4.28, 16.13], [2.13, 1.43, 17.07], [0.01, 3.32, 18.01], [0.01, 0.48, 19.0], [2.12, 2.38, 19.91], [0.01, 4.27, 20.82], [0.01, 1.43, 21.81], [2.12, 3.33, 22.75], [2.12, 0.48, 23.73], [4.23, 0.47, 2.81], [4.22, 3.32, 3.79], [6.34, 1.42, 4.73], [6.33, 4.25, 5.71], [4.22, 2.35, 6.63], [6.35, 0.47, 7.57], [6.29, 3.29, 8.54], [4.3, 1.37, 9.48], [4.22, 4.19, 10.46], [6.27, 2.3, 11.36], [4.29, 0.45, 12.3], [6.37, 0.58, 14.26], [4.27, 2.37, 15.18], [6.36, 4.28, 16.08], [6.36, 1.43, 17.07], [4.25, 3.32, 18.01], [4.24, 0.49, 19.0], [6.36, 2.38, 19.9], [4.24, 4.27, 20.82], [4.24, 1.43, 21.81], [6.35, 3.33, 22.75], [6.35, 0.48, 23.72], [2.11, 5.2, 2.8], [2.11, 8.04, 3.76], [4.23, 6.15, 4.73], [4.23, 8.99, 5.72], [2.11, 7.11, 6.62], [4.21, 5.18, 7.54], [4.24, 8.03, 8.54], [2.11, 6.15, 9.4], [2.14, 8.83, 10.55], [4.23, 7.01, 11.35], [2.1, 5.26, 12.34], [4.26, 5.32, 14.26], [2.13, 7.12, 15.2], [4.25, 9.02, 16.08], [4.24, 6.16, 17.07], [2.13, 8.06, 18.02], [2.13, 5.21, 19.0], [4.24, 7.11, 19.91], [2.12, 9.0, 20.83], [2.12, 6.16, 21.81], [4.24, 8.06, 22.75], [4.24, 5.21, 23.73], [6.34, 5.2, 2.81], [6.34, 8.06, 3.79], [8.46, 6.16, 4.72], [8.47, 8.99, 5.71], [6.34, 7.1, 6.63], [8.44, 5.2, 7.52], [8.48, 8.06, 8.54], [6.35, 6.13, 9.46], [6.39, 8.97, 10.47], [8.48, 7.02, 11.33], [6.36, 5.22, 12.27], [8.46, 5.32, 14.25], [6.36, 7.12, 15.16], [8.48, 9.01, 16.09], [8.48, 6.16, 17.07], [6.36, 8.06, 18.01], [6.36, 5.22, 18.99], [8.47, 7.11, 19.91], [6.36, 9.0, 20.82], [6.35, 6.16, 21.81], [8.47, 8.06, 22.75], [8.47, 5.21, 23.73], [-0.0, 2.42, 2.04], [2.11, 0.56, 2.76], [2.11, 3.34, 3.81], [-0.02, 1.39, 4.74], [-0.01, 4.26, 5.64], [2.11, 2.32, 6.64], [0.1, 0.48, 7.63], [1.52, 3.18, 10.23], [-0.14, 3.3, 8.38], [2.1, 0.46, 12.3], [0.02, 0.63, 14.29], [2.14, 2.38, 15.24], [0.0, 4.19, 16.05], [0.05, 1.4, 17.1], [2.13, 3.35, 18.02], [2.13, 0.5, 18.96], [0.0, 2.38, 19.91], [2.12, 4.25, 20.87], [2.12, 1.4, 21.79], [0.0, 3.35, 22.71], [0.0, 0.56, 23.76], [2.12, 2.42, 24.49], [4.23, 2.42, 2.04], [6.34, 0.56, 2.76], [6.34, 3.33, 3.82], [4.24, 1.37, 4.74], [4.21, 4.24, 5.67], [6.33, 2.35, 6.64], [4.15, 0.5, 7.64], [4.2, 3.29, 8.58], [6.45, 1.37, 9.48], [6.35, 4.08, 10.5], [4.24, 2.22, 11.19], [6.43, 0.61, 12.24], [4.27, 0.64, 14.28], [6.37, 2.33, 15.33], [4.26, 4.19, 16.05], [4.22, 1.4, 17.1], [6.36, 3.36, 18.02], [6.36, 0.5, 18.94], [4.25, 2.38, 19.91], [6.36, 4.26, 20.87], [6.35, 1.4, 21.79], [4.24, 3.35, 22.72], [4.23, 0.57, 23.76], [6.35, 2.42, 24.49], [2.12, 7.15, 2.03], [4.23, 5.29, 2.76], [4.23, 8.07, 3.82], [2.12, 6.11, 4.73], [2.11, 8.95, 5.62], [4.23, 7.12, 6.64], [2.11, 5.23, 7.58], [2.12, 8.12, 8.52], [4.2, 6.05, 9.44], [4.2, 8.87, 10.49], [2.12, 6.88, 11.18], [4.25, 5.28, 12.24], [2.12, 5.34, 14.33], [4.22, 7.06, 15.33], [2.13, 8.95, 16.07], [2.13, 6.14, 17.12], [4.25, 8.09, 18.02], [4.24, 5.23, 18.94], [2.12, 7.11, 19.92], [4.24, 8.99, 20.87], [4.24, 6.12, 21.8], [2.12, 8.08, 22.72], [2.12, 5.3, 23.76], [4.23, 7.15, 24.49], [6.35, 7.15, 2.04], [8.46, 5.29, 2.76], [8.46, 8.07, 3.81], [6.33, 6.11, 4.74], [6.35, 8.98, 5.68], [8.45, 7.1, 6.63], [6.31, 5.23, 7.59], [6.36, 8.1, 8.53], [8.48, 6.13, 9.39], [8.55, 8.99, 10.52], [6.37, 7.0, 11.2], [8.45, 5.29, 12.21], [6.36, 5.39, 14.29], [8.5, 7.06, 15.33], [6.37, 8.92, 16.05], [6.36, 6.14, 17.1], [8.47, 8.09, 18.03], [8.48, 5.23, 18.94], [6.36, 7.11, 19.91], [8.47, 8.99, 20.87], [8.47, 6.12, 21.79], [6.35, 8.08, 22.72], [6.35, 5.3, 23.76], [8.46, 7.15, 24.49], [2.17, 3.37, 12.85]]}, "notes_on_the_results": {"doubts": ["For Cu in place of Ti, with one Ti vacancy, at the boundary: its highest hop along [1-20] moves 3 atoms at once, by 6.4 Å in all, in a cell only 8.5 Å wide, so its barrier may depend on that width."]}, "run_times": ["search for forms and paths on the learned potential PET-MAD (207 atoms): 9,884 s on 16 vCPUs (AMD EPYC).", "r²SCAN relaxations of forms, paths and saddles in the DFT code, 21 runs (207 atoms): 19 to 285 s each on one H100.", "force constants on the learned potential PET-MAD, from which DFT's optimiser starts, 19 runs (207 atoms): 46 to 285 s each on 8 vCPUs (AMD EPYC, Intel Xeon).", "search for forms and paths on the learned potential PET-MAD, 13 runs (127 to 207 atoms): 2 to 2,617 s each on 8 vCPUs (AMD EPYC, Intel Xeon).", "r²SCAN single point, with a search for lower electronic states, in the DFT code, 17 runs (127 to 432 atoms): 41 to 154 s each on one H100.", "PBEsol stresses of the perfect crystal, for its lattice, in the DFT code (2 atoms): 5 s on 16 vCPUs (AMD EPYC).", "PBEsol single point, with a search for lower electronic states, in the DFT code, 5 runs (207 atoms): 31 to 40 s each on one H100.", "RPBE stresses of the perfect crystal, for its lattice, in the DFT code (2 atoms): 5 s on 16 vCPUs (AMD EPYC).", "RPBE single point, with a search for lower electronic states, in the DFT code, 6 runs (127 to 207 atoms): 26 to 41 s each on one H100.", "r²SCAN single point, with a search for lower electronic states, in the DFT code, 2 runs (128 to 208 atoms): 316 to 851 s each on 16 vCPUs (AMD EPYC).", "PBEsol single point, with a search for lower electronic states, in the DFT code, 2 runs (128 to 208 atoms): 151 to 520 s each on 16 vCPUs (AMD EPYC).", "RPBE single point, with a search for lower electronic states, in the DFT code, 2 runs (128 to 208 atoms): 141 to 496 s each on 16 vCPUs (AMD EPYC).", "r²SCAN relaxations of forms, paths and saddles in the DFT code, 4 runs (127 atoms): 326 to 825 s each on 8 vCPUs (AMD EPYC).", "r²SCAN single point, with a search for lower electronic states, in the DFT code, 5 runs (127 atoms): 30 to 36 s each on one H200.", "PBEsol single point, with a search for lower electronic states, in the DFT code, 3 runs (127 atoms): 23 to 25 s each on one H200.", "RPBE single point, with a search for lower electronic states, in the DFT code, 2 runs (127 atoms): 23 to 25 s each on one H200.", "r²SCAN relaxation (127 atoms): 120 s on 8 vCPUs (AMD EPYC).", "r²SCAN relaxation (431 atoms): 25 s on one H100."]}